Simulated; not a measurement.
{"property": "ideal shear strength", "host": "CdS", "host_structure": "zinc-blende", "load": "shear on (1 1 1) along [1 1 -2]", "series": ["Ideal strengths of zinc-blende CdS", "The ideal strength of zinc-blende crystals in shear on (1 1 1) along [1 1 -2]"], "definition": "The crystal's (1 1 1) planes, whose normal is z, are sheared evenly towards [1 1 -2], which is x, with its atoms and the other five stresses relaxed. The ideal strength is the first peak of the true stress against the engineering strain, along a path that keeps the cell's periodicity and the symmetry that the load leaves. It is an upper bound for a crystal with no defects, and real ones usually fail far below it.", "method": "r²SCAN, PBEsol and RPBE each relaxed the crystal and followed its own path, in VASP 6.6.1 (a patched build), in a cell of 2 atoms with 5,832 k-points and Gaussian smearing of 0.1 eV. All values are from plane waves to 600 eV and the PAW datasets Cd_GW and S_h. Stresses were corrected for the basis's Pulay stress. An optimiser of ours relaxed whatever the load's symmetry leaves free, until what was left should change the stress by about 1% or 0.02 GPa, though a point, even the peak, can be some 6% high where the crystal is about to give way. The highest point was then nudged, within that symmetry, and relaxed again more tightly. A fall of under 2% or 0.03 GPa isn't counted as a peak. The peak is the highest calculated point, so its strain can be off by half a step, and its stress can be about 2% low. HSE06 is a single point at r²SCAN's peak, on 125 k-points. Its stress is the slope of its energy along that path, with r²SCAN's change to the finer mesh added, so it only estimates its own peak. The runs had no spin. r²SCAN's path was tested near its highest stress, and further back if it was unstable there. The test took the phonons by finite displacements (Phonopy), at the 16 wavevectors of a supercell of 32 atoms with 64 k-points, and long waves in every direction from the elastic constants under that stress. It misses instabilities at other wavevectors, and any that has healed by that strain. Wavevectors are in the conventional cell's reciprocal vectors. Gaps are those on the k-mesh. There is no spin–orbit coupling, zero-point motion or temperature.", "known_errors": "On the cases calculated so far, the main method missed its check against published measurements, most of them taken from abstracts or at second hand: a crystal's lowest limit in shear differed from the stress at an indenter's first pop-in by 38% (1.9 GPa) at the median of 22 crystals, and was the higher in 12, and the order was right in 83% of the pairs whose measurements differ by over 30%. In a sample of cases, a finer k-mesh with less smearing moved most peaks by under 1%, but several metals' by up to 7%. Where a curve pauses, the mesh can also decide whether that pause counts as the first peak, and so change the value severalfold. Single points in a second code, our DFT code, on the same structures gave most peak stresses within 2%, and all over 1 GPa within 6%. Where PBEsol's peak was estimated in the same way as HSE06's, as a test, it missed that functional's own by 1% at the median, but by over 10% in a few cases.", "doubts": ["Some of these results are doubtful; see the notes after them."], "peak_stress_GPa": {"r2SCAN": 2.15, "PBEsol": 2.23, "RPBE": 2.92, "HSE06": 2.75}, "agreement": "The methods span 0.77 GPa, or 31% of their mean size.", "strain_at_the_peak_percent": {"r2SCAN": 43.5, "PBEsol": 42.0, "RPBE": 49.0}, "how_the_path_ends": {"r2SCAN, PBEsol and RPBE": "The stress passes through a smooth peak."}, "earlier_instability": "In r²SCAN no tested phonon or long wave is clearly unstable at a strain of 42.0%, where the stress is 100% of its highest.", "peak_stress_over_modulus_under_this_load_r2SCAN": 0.181, "unstrained_crystal": {"space_group": "F-43m (216)", "conventional_cell_to_which_the_indices_refer": {"r2SCAN": {"a_ang": 5.875}, "PBEsol": {"a_ang": 5.825}, "RPBE": {"a_ang": 6.008}}, "modulus_under_this_load_from_the_elastic_constants_r2SCAN_GPa": 11.8, "the_same_from_a_parabola_through_the_path's_first_three_points_r2SCAN_GPa": 12.0, "structure_r2SCAN": {"cell_ang": [[-1.199, 2.077, 3.392], [-1.199, -2.077, 3.392], [2.399, 0.0, 3.392]], "atoms_ang": ["Cd 0.000 0.000 0.000", "S 0.000 0.000 2.544"]}}, "path_r2SCAN": {"columns": ["strain_percent", "stress_GPa", "energy_meV_per_atom", "volume_change_percent", "strain_along_z_percent", "the_Cd–S_bond_that_stretches_most_ang", "gap_eV"], "rows": ["0.0 | 0.0 | 0.0 | 0.0 | 0.0 | 2.544 | 1.54", "1.4 | 0.16 | 0.2 | 0.0 | 0.0 | 2.545 | 1.51", "3.5 | 0.38 | 1.1 | -0.1 | 0.0 | 2.545 | 1.47", "7.0 | 0.71 | 4.2 | -0.2 | -0.1 | 2.547 | 1.42", "10.5 | 0.97 | 8.9 | -0.5 | -0.2 | 2.55 | 1.37", "14.0 | 1.19 | 15.1 | -0.9 | -0.4 | 2.552 | 1.33", "17.5 | 1.36 | 22.5 | -1.4 | -0.7 | 2.554 | 1.3", "21.0 | 1.5 | 30.8 | -2.0 | -1.1 | 2.558 | 1.28", "24.5 | 1.62 | 39.9 | -2.8 | -1.5 | 2.562 | 1.26", "28.0 | 1.73 | 49.6 | -3.6 | -2.1 | 2.566 | 1.24", "31.5 | 1.83 | 60.1 | -4.6 | -2.6 | 2.571 | 1.22", "35.0 | 1.95 | 71.0 | -5.6 | -3.1 | 2.577 | 1.2", "38.5 | 2.05 | 82.4 | -6.7 | -3.6 | 2.585 | 1.19", "42.0 | 2.15 | 94.2 | -7.8 | -4.1 | 2.593 | 1.18", "43.5 | 2.15 | 99.1 | -8.3 | -4.2 | 2.597 | 1.18", "45.5 | 2.14 | 105.8 | -9.1 | -4.4 | 2.603 | 1.19", "49.0 | 1.85 | 115.9 | -10.6 | -4.7 | 2.612 | 1.25"]}, "tests_of_stability_r2SCAN": {"columns": ["strain_percent", "lowest_phonon", "stiffness_of_the_softest_long_wave_GPa"], "rows": ["42.0 | 0.90 THz at q = (1, 0, 0) | 1.9"]}, "path_PBEsol_strain_percent_and_stress_GPa": "0.0 0.0; 1.4 0.17; 3.5 0.4; 7.0 0.75; 10.5 1.04; 14.0 1.29; 17.5 1.49; 21.0 1.65; 24.5 1.78; 28.0 1.89; 31.5 1.99; 35.0 2.09; 38.5 2.17; 42.0 2.23; 45.5 2.21; 49.0 1.93", "path_RPBE_strain_percent_and_stress_GPa": "0.0 0.0; 1.4 0.18; 3.5 0.42; 7.0 0.78; 10.5 1.1; 14.0 1.37; 17.5 1.61; 21.0 1.81; 24.5 1.99; 28.0 2.14; 31.5 2.3; 35.0 2.45; 38.5 2.59; 42.0 2.72; 45.5 2.85; 49.0 2.92; 52.5 2.88; 56.0 2.48", "at_the_highest_stress_r2SCAN": {"space_group": "Cm (8)", "stresses_xx_yy_zz_yz_xz_xy_GPa_tension_positive": [0.0, 0.0, -0.01, 0.0, 2.15, 0.0], "bonds_in_the_cell_with_their_lengths_unstrained_and_here_ang": ["1 Cd–S: 2.54 to 2.60", "1 Cd–S: 2.54 to 2.59", "2 Cd–S: 2.54 to 2.55"], "structure": {"cell_ang": [[0.395, 2.209, 3.248], [0.395, -2.209, 3.248], [3.634, 0.0, 3.248]], "atoms_ang": ["Cd -0.057 0.000 0.073", "S 1.163 0.000 2.363"]}}, "gaps_there_on_HSE06's_mesh_eV": {"HSE06": 1.67, "r2SCAN": 1.18}, "notes_on_the_results": {"doubts": ["The peak is far out, so a distortion that the path forbids may well set in much earlier."]}, "run_times": ["r²SCAN relaxation of the crystal, in VASP (2 atoms): 193 s on 16 vCPUs (AMD EPYC).", "r²SCAN relaxations along the path, in VASP, 4 runs (2 atoms): 1,209 to 1,655 s each on 16 vCPUs (AMD EPYC).", "HSE06 single point at the peak, in VASP (2 atoms): 158 s on 32 vCPUs (Intel Xeon).", "r²SCAN single point at the peak, in VASP (2 atoms): 22 s on 16 vCPUs (AMD EPYC).", "r²SCAN phonons and stiffness of the unstrained crystal, in VASP (32 atoms): 1,858 s on 32 vCPUs (AMD EPYC).", "r²SCAN phonons and stiffness of the strained crystal, in VASP (32 atoms): 4,972 s on 32 vCPUs (AMD EPYC).", "PBEsol relaxation of the crystal, in VASP (2 atoms): 32 s on 16 vCPUs (AMD EPYC).", "PBEsol relaxations along the path, in VASP, 2 runs (2 atoms): 423 to 1,339 s each on 16 vCPUs (AMD EPYC).", "RPBE relaxation of the crystal, in VASP (2 atoms): 59 s on 16 vCPUs (AMD EPYC).", "RPBE relaxations along the path, in VASP, 2 runs (2 atoms): 759 to 1,266 s each on 16 vCPUs (AMD EPYC, Intel Xeon)."]}